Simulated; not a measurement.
{"material": "P2/c MgWO₄(010) on P-6m2 InSe(0001)", "family": "junctions of semiconductors and insulators", "design": {"substrate": "InSe P-6m2", "film": "MgWO4", "fit": 1}, "method": "One abrupt interface between two stoichiometric slabs in vacuum, at 0 K, with the film strained to the substrate. Indices are on the axes of each space group's standard setting. Each crystal was relaxed beforehand in r²SCAN+rVV10 in VASP. The learned potential PET-MAD ranked its faces and endings, and with D3 chose the arrangement, and but for magnetic metals and some other magnets set the film's thinning and inner displacements and each slab's far face, which DFT holds as they are. r²SCAN+rVV10 in our DFT code (PAW, 480 eV, dipole correction) relaxed up to 6 Å on each side of the interface, and the same atoms of each slab alone, for up to three pairs of endings. The values are those of the pair with the highest work of separation less the cost of its two cuts, which is the potential's less what the bare slabs gain in DFT. Band edges are those of the unstrained bulk crystals in HSE06, plus any spin–orbit shift from r²SCAN in VASP, lined up by the atoms' potentials in each slab's middle, and followed to the interface along any field there.", "check_against_measurements": {"summary": "The valence offsets were compared with published measurements on 103 pairs, whatever face was measured, and the conduction offsets on 40, many of them derived from measured gaps. They were 0.91 and 0.93 eV off (root mean square). Half of the valence offsets were within 0.38 eV, but 19 missed by over 1 eV, and the worst by 3.9 eV. Sorted afterwards, those with a face that is said to be made neutral by a partly filled plane, or with a warning of a field, did no better than predicting no change, and those with a gap of over 6 eV were about 1.2 eV off. The work and the dipole are unchecked. About a fifth of the library was added after this comparison: most of its magnets, ordered alloys and semimetals, every crystal of over 24 atoms, and those with Pr, Nd or a noble gas.", "properties": {"valence offset": {"bar": "missed, with a mean error in a change of 0.92 eV, against a bar of 0.35 and 1.76 for predicting no change", "least_change_taken_as_resolved": "0.95 eV"}, "conduction offset": {"bar": "missed, with a mean error in a change of 0.70 eV, against a bar of 0.35 and 1.42 for predicting no change", "least_change_taken_as_resolved": "0.95 eV"}}}, "warnings": ["Nothing tests how far the two crystals would react in time, or whether this interface could be grown. Other faces, endings or oxygen contents can give very different values."], "substrate": {"formula": "InSe", "space_group": "P-6m2", "lattice_lengths_A": [4.026, 4.026, 16.891], "face": "(0001)", "cells_in_the_ending": 1, "outer_planes_before_relaxing": "Se, In at 1.3 Å", "on_the_relaxed_bare_face": "each element's outermost atom lies at a depth of 0.0 Å for Se and 1.3 Å for In", "hse06_gap_eV": 1.1, "r2scan_rvv10_gap_without_spin_orbit_coupling_eV": 0.79, "spin_orbit_coupling_included": true, "bare_ionisation_energy_eV": 5.66, "bare_electron_affinity_eV": 4.56}, "film": {"formula": "MgWO4", "space_group": "P2/c", "lattice_lengths_A": [4.658, 5.651, 4.908], "face": "(010)", "cells_in_the_ending": 1, "outer_planes_before_relaxing": "MgO₂, W at 1.1 Å, O₂ at 1.5 Å, O₂ at 2.7 Å", "on_the_relaxed_bare_face": "each element's outermost atom lies at a depth of 0.0 Å for O, 0.6 Å for Mg and 1.0 Å for W", "note": "The lattice lengths are the unstrained crystal's, and the bare levels the strained film's.", "hse06_gap_eV": 4.81, "r2scan_rvv10_gap_without_spin_orbit_coupling_eV": 3.78, "spin_orbit_coupling_included": true, "bare_ionisation_energy_eV": 8.31, "bare_electron_affinity_eV": 3.49}, "fit": "3 cells of MgWO₄(010) on 5 of InSe(0001), with [10-1] along [1-100], in 70.2 Å² and 224 atoms; the film is strained by +4.3% and −1.9% in the plane and −0.8% along its normal", "values": {"valence_offset_eV": -2.68, "conduction_offset_eV": 1.03, "work_of_separation_J_per_m2": 0.28, "shortest_distance_across_A": 3.18, "interface_dipole_eV": -0.03, "alignment": "straddling (type I), with the lower conduction edge in InSe and the higher valence edge in InSe"}, "standard_errors": {}, "definitions": {"valence_offset_eV": "The film's valence edge less the substrate's.", "conduction_offset_eV": "The film's conduction edge less the substrate's.", "work_of_separation_J_per_m2": "The energy to part the interface into two relaxed slabs, with the film still strained.", "shortest_distance_across_A": "The shortest distance between an atom of the substrate and one of the film.", "interface_dipole_eV": "How far joining raises the film's levels against the substrate's, from where a common vacuum level puts them."}, "search": ["the learned potential PET-MAD, with D3's dispersion, relaxed 32 placings, and has a work of separation of 0.27 J/m² for this one", "InSe ends, before relaxing and in one cell of its face, in Se, In at 1.3 Å", "MgWO₄ ends, before relaxing and in one cell of its face, in MgO₂, W at 1.1 Å, O₂ at 1.5 Å, O₂ at 2.7 Å"], "other_endings": [], "bonding": "shortest distance across 3.18 Å (O–Se, the film's atom first); contacts within 1.17 times their covalent radii and 0.7 Å of both atoms' shortest: none", "structure": {"cell_A": [[0.0, 6.973, 0.0], [-10.065, -3.487, 0.0], [0.0, 0.0, 69.12]], "symbols": "Se In In Se Se In In Se Se In In Se Se In In Se Se In In Se Se In In Se Se In In Se Se In In Se Se In In Se Se In In Se Se In In Se Se In In Se Se In In Se Se In In Se Se In In Se Se In In Se Se In In Se Se In In Se Se In In Se Se In In Se O O Mg W O O O O W Mg O O O O Mg W O O O O W Mg O O O O Mg W O O O O W Mg O O O O Mg W O O O O W Mg O O O O Mg W O O O O W Mg O O O O Mg W O O O O W Mg O O O O Mg W O O O O W Mg O O O O Mg W O O O O W Mg O O O O Mg W O O O O W Mg O O O O Mg W O O O O W Mg O O O O Mg W O O O O W Mg O O O O Mg W O O O O W Mg O O", "substrate_atoms": 80, "positions_from_the_learned_potential_A": [[-8.05, 0.01, 7.32], [-8.05, 2.33, 8.59], [-8.05, 2.32, 11.38], [-8.05, 0.0, 12.65], [-6.04, 1.16, 15.77], [-8.05, 0.0, 17.04], [-8.05, 0.0, 19.83], [-6.04, 1.16, 21.1], [-8.05, 0.0, 24.22], [-8.05, 2.32, 25.49], [-8.05, 2.32, 28.27], [-8.05, 0.0, 29.54], [-6.04, 1.16, 32.66], [-8.06, 0.0, 33.92], [-8.07, -0.02, 36.71], [-6.05, 1.15, 37.93], [-4.02, 0.01, 7.32], [-4.02, 2.33, 8.59], [-4.03, 2.32, 11.38], [-4.03, 0.0, 12.65], [-2.01, 1.16, 15.77], [-4.03, 0.0, 17.04], [-4.03, 0.0, 19.83], [-2.01, 1.16, 21.1], [-4.03, 0.0, 24.22], [-4.03, 2.32, 25.49], [-4.03, 2.32, 28.27], [-4.03, 0.0, 29.54], [-2.01, 1.16, 32.66], [-4.02, -0.0, 33.94], [-4.03, -0.04, 36.74], [-2.01, 1.12, 37.99], [-6.03, 3.49, 7.32], [-6.03, -1.16, 8.59], [-6.04, -1.16, 11.38], [-6.04, 3.49, 12.65], [-4.03, 4.65, 15.77], [-6.04, 3.49, 17.04], [-6.04, 3.49, 19.83], [-4.03, 4.65, 21.1], [-6.04, 3.49, 24.22], [-6.04, -1.16, 25.49], [-6.04, -1.16, 28.27], [-6.04, 3.49, 29.54], [-4.03, 4.65, 32.66], [-6.04, 3.49, 33.92], [-6.05, 3.47, 36.7], [-4.05, 4.6, 37.99], [-10.06, -3.48, 7.32], [-10.06, -1.16, 8.59], [-10.06, -1.16, 11.38], [0.0, 0.0, 12.65], [-8.05, -2.32, 15.77], [0.0, 0.0, 17.04], [0.0, 0.0, 19.83], [-8.05, -2.32, 21.1], [0.0, 0.0, 24.22], [-10.06, -1.16, 25.49], [-10.06, -1.16, 28.27], [0.0, 0.0, 29.54], [-8.05, -2.32, 32.66], [-10.06, -3.48, 33.93], [-10.06, 3.47, 36.73], [-8.04, -2.33, 37.98], [-2.01, 3.49, 7.32], [-2.01, 5.82, 8.59], [-2.01, 5.81, 11.38], [-2.01, 3.49, 12.65], [0.0, 4.65, 15.77], [-2.01, 3.49, 17.04], [-2.01, 3.49, 19.83], [0.0, 4.65, 21.1], [-2.01, 3.49, 24.22], [-2.01, 5.81, 25.49], [-2.01, 5.81, 28.27], [-2.01, 3.49, 29.54], [0.0, 4.65, 32.66], [-2.01, 3.48, 33.94], [-2.03, 3.46, 36.75], [-0.01, 4.64, 37.99], [-7.99, 0.96, 61.8], [-0.78, 4.82, 61.8], [-9.42, -2.34, 61.15], [-9.42, 1.15, 60.76], [-9.7, -0.65, 60.23], [-2.42, 2.95, 60.23], [-0.73, 4.7, 59.06], [-8.03, 1.08, 59.06], [-1.02, 2.89, 58.58], [-1.02, 6.38, 57.85], [-2.4, 3.25, 57.49], [-9.71, -0.95, 57.5], [-8.05, 0.79, 56.18], [-0.71, 4.99, 56.18], [-9.41, -2.34, 55.85], [-9.41, 1.14, 55.07], [-9.75, -0.68, 54.64], [-2.36, 2.97, 54.64], [-0.68, 4.72, 53.43], [-8.07, 1.06, 53.43], [-1.02, 2.89, 53.0], [-1.02, 6.37, 52.22], [-2.38, 3.25, 51.89], [-9.73, -0.95, 51.9], [-8.05, 0.79, 50.57], [-0.71, 4.99, 50.57], [-9.41, -2.34, 50.25], [-9.41, 1.14, 49.46], [-9.75, -0.68, 49.04], [-2.36, 2.97, 49.03], [-0.68, 4.72, 47.83], [-8.07, 1.06, 47.82], [-1.02, 2.89, 47.4], [-1.02, 6.37, 46.62], [-2.38, 3.25, 46.29], [-9.73, -0.95, 46.29], [-8.03, 0.79, 44.96], [-0.72, 4.99, 44.97], [-9.41, -2.34, 44.63], [-9.41, 1.15, 43.88], [-9.71, -0.66, 43.41], [-2.4, 2.96, 43.4], [-0.73, 4.7, 42.23], [-8.02, 1.09, 42.23], [-1.03, 2.89, 41.72], [-1.03, 6.38, 41.29], [-2.44, 3.1, 40.66], [-9.67, -0.8, 40.67], [-4.63, 4.45, 61.8], [-7.49, -2.15, 61.8], [-6.06, 1.15, 61.15], [-6.06, 4.64, 60.76], [-6.35, 2.84, 60.23], [-9.13, 2.95, 60.23], [-7.44, -2.27, 59.06], [-4.68, 4.57, 59.06], [-7.73, 2.89, 58.58], [-7.73, -0.6, 57.85], [-9.11, 3.25, 57.49], [-6.36, 2.53, 57.5], [-4.69, 4.28, 56.18], [-7.42, -1.98, 56.18], [-6.05, 1.15, 55.85], [-6.06, 4.63, 55.07], [-6.4, 2.8, 54.64], [-9.07, 2.97, 54.64], [-7.39, -2.26, 53.43], [-4.72, 4.55, 53.43], [-7.73, 2.89, 53.0], [-7.73, -0.6, 52.22], [-9.09, 3.25, 51.89], [-6.37, 2.53, 51.9], [-4.69, 4.28, 50.57], [-7.42, -1.98, 50.57], [-6.05, 1.15, 50.25], [-6.06, 4.63, 49.46], [-6.4, 2.8, 49.04], [-9.07, 2.97, 49.03], [-7.39, -2.26, 47.83], [-4.72, 4.55, 47.82], [-7.73, 2.89, 47.4], [-7.73, -0.6, 46.62], [-9.09, 3.25, 46.29], [-6.37, 2.53, 46.29], [-4.68, 4.28, 44.97], [-7.43, -1.98, 44.98], [-6.05, 1.15, 44.63], [-6.06, 4.64, 43.89], [-6.36, 2.83, 43.42], [-9.11, 2.96, 43.41], [-7.45, -2.28, 42.25], [-4.66, 4.58, 42.25], [-7.74, 2.9, 41.73], [-7.74, -0.6, 41.31], [-9.16, 3.09, 40.68], [-6.31, 2.73, 40.68], [-1.28, 0.96, 61.8], [-4.13, 1.34, 61.8], [-2.71, 4.63, 61.15], [-2.71, 1.15, 60.76], [-2.99, -0.65, 60.23], [-5.77, -0.54, 60.23], [-4.08, 1.21, 59.06], [-1.32, 1.08, 59.06], [-4.38, -0.6, 58.58], [-4.38, 2.89, 57.85], [-5.75, -0.24, 57.49], [-3.0, -0.95, 57.5], [-1.34, 0.79, 56.18], [-4.06, 1.5, 56.18], [-2.7, 4.63, 55.85], [-2.7, 1.14, 55.07], [-3.04, -0.68, 54.64], [-5.71, -0.51, 54.64], [-4.04, 1.23, 53.43], [-1.36, 1.06, 53.43], [-4.38, -0.6, 53.0], [-4.38, 2.89, 52.22], [-5.74, -0.24, 51.89], [-3.02, -0.95, 51.9], [-1.34, 0.79, 50.57], [-4.06, 1.5, 50.57], [-2.7, 4.63, 50.25], [-2.7, 1.14, 49.46], [-3.04, -0.68, 49.04], [-5.71, -0.51, 49.03], [-4.04, 1.23, 47.83], [-1.36, 1.06, 47.82], [-4.38, -0.6, 47.4], [-4.38, 2.89, 46.62], [-5.74, -0.24, 46.29], [-3.02, -0.95, 46.29], [-1.32, 0.79, 44.96], [-4.07, 1.5, 44.97], [-2.7, 4.63, 44.63], [-2.7, 1.15, 43.88], [-3.0, -0.66, 43.41], [-5.75, -0.53, 43.41], [-4.1, 1.21, 42.23], [-1.32, 1.09, 42.23], [-4.38, -0.59, 41.73], [-4.37, 2.9, 41.3], [-5.81, -0.43, 40.68], [-2.96, -0.79, 40.68]], "relaxed_positions_A": [[-8.05, 0.01, 7.32], [-8.05, 2.33, 8.59], [-8.05, 2.32, 11.38], [-8.05, 0.0, 12.65], [-6.04, 1.16, 15.77], [-8.05, 0.0, 17.04], [-8.05, 0.0, 19.83], [-6.04, 1.16, 21.1], [-8.05, 0.0, 24.22], [-8.05, 2.32, 25.49], [-8.05, 2.32, 28.27], [-8.05, 0.0, 29.54], [-6.04, 1.16, 32.66], [-8.06, 0.0, 33.92], [-8.06, -0.0, 36.69], [-6.04, 1.16, 37.92], [-4.02, 0.01, 7.32], [-4.02, 2.33, 8.59], [-4.03, 2.32, 11.38], [-4.03, 0.0, 12.65], [-2.01, 1.16, 15.77], [-4.03, 0.0, 17.04], [-4.03, 0.0, 19.83], [-2.01, 1.16, 21.1], [-4.03, 0.0, 24.22], [-4.03, 2.32, 25.49], [-4.03, 2.32, 28.27], [-4.03, 0.0, 29.54], [-2.01, 1.16, 32.66], [-4.02, -0.01, 33.93], [-4.02, -0.03, 36.72], [-2.01, 1.13, 38.0], [-6.03, 3.49, 7.32], [-6.03, -1.16, 8.59], [-6.04, -1.16, 11.38], [-6.04, 3.49, 12.65], [-4.03, 4.65, 15.77], [-6.04, 3.49, 17.04], [-6.04, 3.49, 19.83], [-4.03, 4.65, 21.1], [-6.04, 3.49, 24.22], [-6.04, -1.16, 25.49], [-6.04, -1.16, 28.27], [-6.04, 3.49, 29.54], [-4.03, 4.65, 32.66], [-6.04, 3.49, 33.92], [-6.05, 3.49, 36.69], [-4.05, 4.61, 37.99], [-10.06, -3.48, 7.32], [-10.06, -1.16, 8.59], [-10.06, -1.16, 11.38], [0.0, 0.0, 12.65], [-8.05, -2.32, 15.77], [0.0, 0.0, 17.04], [0.0, 0.0, 19.83], [-8.05, -2.32, 21.1], [0.0, 0.0, 24.22], [-10.06, -1.16, 25.49], [-10.06, -1.16, 28.27], [0.0, 0.0, 29.54], [-8.05, -2.32, 32.66], [-10.06, -3.48, 33.93], [-10.05, 3.49, 36.72], [-8.03, -2.31, 37.98], [-2.01, 3.49, 7.32], [-2.01, 5.82, 8.59], [-2.01, 5.81, 11.38], [-2.01, 3.49, 12.65], [0.0, 4.65, 15.77], [-2.01, 3.49, 17.04], [-2.01, 3.49, 19.83], [0.0, 4.65, 21.1], [-2.01, 3.49, 24.22], [-2.01, 5.81, 25.49], [-2.01, 5.81, 28.27], [-2.01, 3.49, 29.54], [0.0, 4.65, 32.66], [-2.01, 3.48, 33.94], [-2.02, 3.47, 36.74], [-0.0, 4.66, 37.99], [-7.99, 0.97, 61.8], [-0.78, 4.83, 61.81], [-9.42, -2.34, 61.16], [-9.42, 1.15, 60.77], [-9.7, -0.65, 60.24], [-2.42, 2.95, 60.23], [-0.73, 4.7, 59.07], [-8.03, 1.09, 59.06], [-1.02, 2.89, 58.59], [-1.02, 6.38, 57.86], [-2.4, 3.25, 57.5], [-9.71, -0.95, 57.5], [-8.05, 0.79, 56.19], [-0.71, 4.99, 56.19], [-9.41, -2.34, 55.86], [-9.41, 1.15, 55.08], [-9.75, -0.68, 54.65], [-2.36, 2.98, 54.65], [-0.69, 4.72, 53.44], [-8.08, 1.06, 53.44], [-1.03, 2.89, 53.01], [-1.02, 6.38, 52.23], [-2.39, 3.25, 51.9], [-9.73, -0.95, 51.9], [-8.05, 0.79, 50.58], [-0.71, 4.99, 50.58], [-9.41, -2.34, 50.25], [-9.41, 1.15, 49.47], [-9.75, -0.68, 49.05], [-2.36, 2.98, 49.04], [-0.69, 4.72, 47.84], [-8.08, 1.06, 47.83], [-1.03, 2.89, 47.41], [-1.02, 6.38, 46.62], [-2.39, 3.25, 46.3], [-9.73, -0.95, 46.3], [-8.04, 0.79, 44.96], [-0.72, 4.99, 44.96], [-9.41, -2.34, 44.62], [-9.41, 1.15, 43.87], [-9.72, -0.66, 43.41], [-2.39, 2.96, 43.41], [-0.73, 4.7, 42.23], [-8.02, 1.09, 42.22], [-1.02, 2.89, 41.72], [-1.03, 6.38, 41.26], [-2.44, 3.1, 40.66], [-9.67, -0.8, 40.66], [-4.63, 4.45, 61.8], [-7.49, -2.15, 61.81], [-6.06, 1.15, 61.16], [-6.06, 4.64, 60.77], [-6.35, 2.84, 60.24], [-9.13, 2.95, 60.23], [-7.44, -2.27, 59.07], [-4.68, 4.57, 59.06], [-7.73, 2.89, 58.59], [-7.73, -0.59, 57.86], [-9.11, 3.25, 57.5], [-6.36, 2.54, 57.5], [-4.69, 4.28, 56.19], [-7.42, -1.98, 56.19], [-6.06, 1.15, 55.86], [-6.06, 4.64, 55.08], [-6.4, 2.81, 54.65], [-9.07, 2.98, 54.65], [-7.4, -2.25, 53.44], [-4.72, 4.55, 53.44], [-7.74, 2.89, 53.01], [-7.73, -0.59, 52.23], [-9.1, 3.25, 51.9], [-6.37, 2.54, 51.9], [-4.69, 4.28, 50.58], [-7.42, -1.98, 50.58], [-6.06, 1.15, 50.25], [-6.06, 4.64, 49.47], [-6.4, 2.81, 49.05], [-9.07, 2.98, 49.04], [-7.4, -2.25, 47.84], [-4.72, 4.55, 47.83], [-7.74, 2.89, 47.41], [-7.73, -0.59, 46.62], [-9.1, 3.25, 46.3], [-6.37, 2.54, 46.3], [-4.68, 4.28, 44.97], [-7.43, -1.98, 44.97], [-6.06, 1.15, 44.62], [-6.06, 4.64, 43.88], [-6.37, 2.83, 43.42], [-9.1, 2.96, 43.41], [-7.45, -2.27, 42.25], [-4.66, 4.57, 42.25], [-7.74, 2.9, 41.73], [-7.74, -0.6, 41.27], [-9.15, 3.1, 40.67], [-6.31, 2.73, 40.67], [-1.28, 0.97, 61.8], [-4.13, 1.34, 61.81], [-2.71, 4.64, 61.16], [-2.71, 1.15, 60.77], [-2.99, -0.65, 60.24], [-5.77, -0.53, 60.23], [-4.09, 1.22, 59.07], [-1.32, 1.09, 59.06], [-4.38, -0.59, 58.59], [-4.38, 2.89, 57.86], [-5.75, -0.24, 57.5], [-3.0, -0.95, 57.5], [-1.34, 0.79, 56.19], [-4.06, 1.51, 56.19], [-2.7, 4.64, 55.86], [-2.7, 1.15, 55.08], [-3.04, -0.68, 54.65], [-5.72, -0.51, 54.65], [-4.04, 1.23, 53.44], [-1.37, 1.06, 53.44], [-4.38, -0.59, 53.01], [-4.38, 2.89, 52.23], [-5.74, -0.23, 51.9], [-3.02, -0.95, 51.9], [-1.34, 0.79, 50.58], [-4.06, 1.51, 50.58], [-2.7, 4.64, 50.25], [-2.7, 1.15, 49.47], [-3.04, -0.68, 49.05], [-5.72, -0.51, 49.04], [-4.04, 1.23, 47.84], [-1.37, 1.06, 47.83], [-4.38, -0.59, 47.41], [-4.38, 2.89, 46.62], [-5.74, -0.23, 46.3], [-3.02, -0.95, 46.3], [-1.33, 0.79, 44.96], [-4.07, 1.51, 44.96], [-2.7, 4.64, 44.62], [-2.7, 1.15, 43.87], [-3.01, -0.66, 43.41], [-5.75, -0.52, 43.41], [-4.09, 1.22, 42.22], [-1.32, 1.09, 42.23], [-4.38, -0.59, 41.73], [-4.37, 2.91, 41.27], [-5.8, -0.42, 40.67], [-2.96, -0.8, 40.67]], "largest_force_eV_per_A": 0.056}, "run_times": ["structure search with the learned potential PET-MAD and D3 (224 atoms): 449 s on 16 vCPUs (AMD EPYC).", "r²SCAN+rVV10 potentials and edges of a bulk crystal in our DFT code, 2 runs (8 to 12 atoms): 5 to 7 s each on 16 vCPUs (AMD EPYC).", "HSE06 band edges of a bulk crystal in our DFT code, 2 runs (8 to 12 atoms): 10 to 13 s each on 16 vCPUs (AMD EPYC).", "r²SCAN+rVV10 relaxation of a slab in our DFT code, 3 runs (80 to 224 atoms): 114 to 1,416 s each on 16 vCPUs (Intel Xeon).", "r²SCAN+rVV10 single point of a slab in our DFT code, 3 runs (80 to 224 atoms): 81 to 349 s each on 16 vCPUs (Intel Xeon)."]}